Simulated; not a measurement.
{"material": "Imma Zn₂SnO₄(011) [spinel (111)] on I4₁/a SrAu₂O₄(100)", "family": "junctions of semiconductors and insulators", "design": {"substrate": "SrAu2O4", "film": "Zn2SnO4", "fit": 1}, "method": "One abrupt interface between two stoichiometric slabs in vacuum, at 0 K, with the film strained to the substrate. Indices are on the axes of each space group's standard setting. Each crystal was relaxed beforehand in r²SCAN+rVV10 in VASP. The learned potential PET-MAD ranked its faces and endings, and with D3 chose the arrangement, and but for magnetic metals and some other magnets set the film's thinning and inner displacements and each slab's far face, which DFT holds as they are. r²SCAN+rVV10 in our DFT code (PAW, 480 eV, dipole correction) relaxed up to 6 Å on each side of the interface, and the same atoms of each slab alone, for up to three pairs of endings. The values are those of the pair with the highest work of separation less the cost of its two cuts, which is the potential's less what the bare slabs gain in DFT. Band edges are those of the unstrained bulk crystals in HSE06, plus any spin–orbit shift from r²SCAN in VASP, lined up by the atoms' potentials in each slab's middle, and followed to the interface along any field there.", "check_against_measurements": {"summary": "The valence offsets were compared with published measurements on 103 pairs, whatever face was measured, and the conduction offsets on 40, many of them derived from measured gaps. They were 0.91 and 0.93 eV off (root mean square). Half of the valence offsets were within 0.38 eV, but 19 missed by over 1 eV, and the worst by 3.9 eV. Sorted afterwards, those with a face that is said to be made neutral by a partly filled plane, or with a warning of a field, did no better than predicting no change, and those with a gap of over 6 eV were about 1.2 eV off. The work and the dipole are unchecked. About a fifth of the library was added after this comparison: most of its magnets, ordered alloys and semimetals, every crystal of over 24 atoms, and those with Pr, Nd or a noble gas.", "properties": {"valence offset": {"bar": "missed, with a mean error in a change of 0.92 eV, against a bar of 0.35 and 1.76 for predicting no change", "least_change_taken_as_resolved": "0.95 eV"}, "conduction offset": {"bar": "missed, with a mean error in a change of 0.70 eV, against a bar of 0.35 and 1.42 for predicting no change", "least_change_taken_as_resolved": "0.95 eV"}}}, "known_limit": "Our DFT code often warns that a k-mesh, which is shifted off Γ, lacks the crystal's symmetry. For 107 bulk crystals with that warning, the HSE06 gaps were within 0.1 eV of VASP's. Its effect on the slabs is untested.", "warnings": ["Zn₂SnO₄ is a small ordered cell, which stands for a crystal whose mixed atoms are usually disordered. Its gap and band edges may differ from a random one's by a few tenths of an eV.", "Nothing tests how far the two crystals would react in time, or whether this interface could be grown. Other faces, endings or oxygen contents can give very different values."], "caution": "Some of these results are doubtful; see the notes after them.", "substrate": {"formula": "SrAu2O4", "space_group": "I4_1/a", "lattice_lengths_A": [6.176, 6.176, 10.201], "face": "(100)", "cells_in_the_ending": 1, "outer_planes_before_relaxing": "AuO, O at 0.4 Å, O₂ at 0.8 Å, Sr₂Au₂ at 1.7 Å (the cut goes through a plane of Au₂O₂, and leaves it partly filled, with AuO)", "on_the_relaxed_bare_face": "each element's outermost atom lies at a depth of 0.0 Å for O, 0.3 Å for Au and 1.7 Å for Sr", "hse06_gap_eV": 3.13, "r2scan_rvv10_gap_without_spin_orbit_coupling_eV": 1.93, "spin_orbit_coupling_included": true, "bare_ionisation_energy_eV": 7.4, "bare_electron_affinity_eV": 4.27}, "film": {"formula": "Zn2SnO4", "space_group": "Imma", "lattice_lengths_A": [5.984, 6.236, 8.66], "face": "(011)", "cells_in_the_ending": 2, "outer_planes_before_relaxing": "O₄, Zn₂ at 0.7 Å, Sn₂ at 1.3 Å, Zn₂ at 1.8 Å", "on_the_relaxed_bare_face": "each element's outermost atom lies at a depth of 0.0 Å for O, 0.7 Å for Zn and 0.9 Å for Sn", "note": "The lattice lengths are the unstrained crystal's, and the bare levels the strained film's.", "hse06_gap_eV": 2.82, "r2scan_rvv10_gap_without_spin_orbit_coupling_eV": 1.53, "spin_orbit_coupling_included": true, "bare_ionisation_energy_eV": 8.09, "bare_electron_affinity_eV": 5.28}, "fit": "2 cells of Zn₂SnO₄(011) on 1 of SrAu₂O₄(100), with [100] along [010], in 63.0 Å² and 224 atoms; the film is strained by +3.2% and −4.4% in the plane and +0.6% along its normal", "values": {"valence_offset_eV": 0.37, "conduction_offset_eV": 0.05, "work_of_separation_J_per_m2": 2.23, "shortest_distance_across_A": 2.01, "interface_dipole_eV": 1.06, "alignment": "between types I and II, as the two conduction edges are nearly level"}, "standard_errors": {"work_of_separation_J_per_m2": 0.02, "valence_offset_eV": 0.27, "conduction_offset_eV": 0.27, "interface_dipole_eV": 0.27, "shortest_distance_across_A": 0.05}, "definitions": {"valence_offset_eV": "The film's valence edge less the substrate's.", "conduction_offset_eV": "The film's conduction edge less the substrate's.", "work_of_separation_J_per_m2": "The energy to part the interface into two relaxed slabs, with the film still strained.", "shortest_distance_across_A": "The shortest distance between an atom of the substrate and one of the film.", "interface_dipole_eV": "How far joining raises the film's levels against the substrate's, from where a common vacuum level puts them.", "standard_errors": "Rough allowances for tied endings, a field in a slab, charge in r²SCAN's bands or a semimetal's gap on the k-mesh. They aren't statistical, and leave out the method's own error."}, "search": ["the learned potential PET-MAD, with D3's dispersion, relaxed 64 placings of 3 pairs of endings, and has a work of separation of 2.26 J/m² for this one", "SrAu₂O₄ ends, before relaxing and in one cell of its face, in AuO, O at 0.4 Å, O₂ at 0.8 Å, Sr₂Au₂ at 1.7 Å (the cut goes through a plane of Au₂O₂, and leaves it partly filled, with AuO)", "Zn₂SnO₄(011) is made neutral by a partly filled outer plane, and ends, before relaxing and in 2 cells of its face, in O₄, Zn₂ at 0.7 Å, Sn₂ at 1.3 Å, Zn₂ at 1.8 Å", "Zn₂SnO₄'s indices are on its ordered cell's axes, and its (011) is the (111) face of its parent spinel"], "other_endings": ["in the same DFT with Zn₂SnO₄ ending in O₄, Zn₄Sn₂ at 1.3 Å, O₈ at 2.5 Å, which ranks 0.05 J/m² behind: valence offset −0.18 eV, conduction offset −0.49 eV, dipole +0.51 eV and work of separation 2.19 J/m², with a bare ionisation energy of 8.09 eV for Zn₂SnO₄ and Zn–O nearest across (its joined cell's furthest atom, of O, moved 2.56 Å; less sure, for states deep in a bare slab's gap, a rearranged joined cell, a rearranged bare slab and the start of a reaction or of mixing)", "in the same DFT with Zn₂SnO₄ ending in another arrangement of the same planes, which ranks 0.22 J/m² behind: valence offset +0.23 eV, conduction offset −0.08 eV, dipole +1.51 eV and work of separation 2.02 J/m², with a bare ionisation energy of 8.68 eV for Zn₂SnO₄ and O–O nearest across (its joined cell's furthest atom, of O, moved 1.96 Å; less sure, for states deep in a bare slab's gap, a rearranged joined cell and a rearranged bare slab)", "another pair of endings ties with the first, in this ranking or in the potential's alone, so its values could have come first"], "bonding": "shortest distance across 2.01 Å (O–Au, the film's atom first); contacts within 1.17 times their covalent radii and 0.7 Å of both atoms' shortest: O–Au 3.2 per nm² at 2.01–2.14 Å, Zn–O 1.6 per nm² at 2.09 Å, Sn–O 4.8 per nm² at 2.14–2.35 Å, O–Sr 6.3 per nm² at 2.48–2.92 Å, Zn–Au 1.6 per nm² at 2.64 Å", "structure": {"cell_A": [[6.176, 0.0, 0.0], [0.0, 10.201, 0.0], [0.0, 0.0, 57.6]], "symbols": "O Au O O O Sr Sr Au Au O O O O Au Au O O O O Sr Sr Au Au O O O O Au Au O O O O Sr Sr Au Au O O O O Au Au O O O O Sr Sr Au Au O O O O Au Au O O O O Sr Sr Au Au O O O O Au Au O O O O Sr Sr Au Au O O O Au O O O O O Zn Zn Sn Zn Zn Sn O O O O O O O O Zn Zn Sn Sn Zn Zn O O O O O O O O Zn Zn Sn Zn Zn Sn O O O O O O O O Zn Zn Sn Sn Zn Zn O O O O O O O O Zn Zn Sn Zn Zn Sn O O O O O O O O Zn Zn Sn Sn Zn Zn O O O O O O O O Zn Zn Sn Zn Zn Sn O O O O O O O O Zn Zn Sn Sn Zn Zn O O O O O O O O Zn Zn Sn Zn Zn Sn O O O O O O O O Zn Zn Sn Sn Zn Zn O O O O", "substrate_atoms": 84, "positions_from_the_learned_potential_A": [[0.91, 8.0, 6.75], [6.03, 6.37, 6.99], [5.31, 4.56, 7.19], [4.33, 7.29, 7.4], [1.25, 0.52, 7.74], [6.11, 2.44, 8.36], [3.26, 5.22, 8.44], [1.55, 8.92, 8.4], [4.58, 8.95, 8.44], [4.75, 0.52, 9.32], [1.83, 7.11, 9.3], [1.0, 4.58, 9.69], [3.99, 3.06, 9.71], [3.02, 1.29, 9.91], [0.08, 6.35, 9.94], [5.34, 8.12, 10.19], [2.16, 9.7, 10.16], [1.28, 2.07, 10.54], [4.49, 5.6, 10.57], [3.09, 7.67, 11.48], [0.0, 0.02, 11.46], [4.64, 3.82, 11.47], [1.55, 3.82, 11.47], [1.75, 5.6, 12.39], [4.84, 2.05, 12.39], [4.01, 9.7, 12.81], [0.92, 8.15, 12.81], [0.0, 6.38, 13.02], [3.09, 1.28, 13.02], [2.17, 3.05, 13.22], [5.25, 4.6, 13.22], [4.43, 7.15, 13.64], [1.34, 0.5, 13.64], [0.0, 2.55, 14.56], [3.09, 5.1, 14.56], [1.54, 8.93, 14.56], [4.63, 8.93, 14.56], [4.84, 0.5, 15.48], [1.75, 7.15, 15.48], [0.92, 4.6, 15.9], [4.01, 3.05, 15.9], [3.09, 1.28, 16.1], [0.0, 6.38, 16.1], [5.25, 8.15, 16.31], [2.17, 9.7, 16.31], [1.34, 2.05, 16.73], [4.43, 5.6, 16.73], [3.09, 7.65, 17.65], [0.0, 0.0, 17.65], [4.63, 3.83, 17.65], [1.54, 3.83, 17.65], [1.75, 5.6, 18.57], [4.84, 2.05, 18.57], [4.01, 9.7, 18.99], [0.92, 8.15, 18.99], [0.0, 6.38, 19.19], [3.09, 1.28, 19.19], [2.17, 3.05, 19.4], [5.25, 4.6, 19.4], [4.42, 7.14, 19.82], [1.34, 0.5, 19.81], [0.0, 2.58, 20.71], [3.1, 5.1, 20.74], [1.54, 8.93, 20.73], [4.61, 8.91, 20.74], [4.8, 0.51, 21.63], [1.73, 7.16, 21.66], [0.95, 4.64, 22.08], [4.03, 3.05, 22.07], [3.07, 1.3, 22.27], [6.17, 6.37, 22.33], [5.2, 8.12, 22.51], [2.17, 9.71, 22.48], [1.31, 2.09, 22.86], [4.46, 5.54, 22.95], [3.07, 7.51, 23.81], [6.17, 0.0, 23.65], [4.57, 3.75, 23.88], [1.55, 3.88, 23.83], [1.95, 5.53, 24.87], [4.68, 1.95, 24.78], [4.06, 9.76, 25.61], [2.91, 1.32, 25.45], [2.11, 3.17, 25.59], [5.65, 7.22, 50.85], [2.56, 2.12, 50.85], [5.64, 3.94, 50.74], [2.56, 9.04, 50.74], [1.04, 2.96, 50.06], [4.19, 3.0, 49.72], [5.81, 5.62, 49.64], [4.13, 8.06, 50.05], [1.11, 8.1, 49.72], [2.72, 0.52, 49.64], [6.17, 7.13, 48.37], [3.09, 2.03, 48.37], [2.89, 7.18, 48.63], [5.98, 2.08, 48.63], [1.18, 4.53, 48.61], [4.48, 4.61, 48.39], [4.27, 9.63, 48.61], [1.4, 9.71, 48.39], [2.77, 5.42, 47.75], [5.86, 0.32, 47.75], [6.0, 3.6, 47.27], [2.91, 8.7, 47.27], [6.01, 6.93, 46.5], [2.93, 1.83, 46.5], [1.54, 7.8, 45.94], [4.3, 7.79, 45.96], [4.63, 2.7, 45.94], [1.22, 2.69, 45.96], [6.02, 5.09, 45.89], [2.93, 10.19, 45.89], [2.9, 5.22, 45.8], [5.99, 0.12, 45.8], [4.47, 4.35, 44.68], [1.38, 4.35, 44.68], [2.92, 6.9, 44.68], [1.38, 9.45, 44.68], [4.47, 9.45, 44.68], [6.01, 1.8, 44.68], [2.92, 8.6, 43.56], [6.01, 3.5, 43.56], [6.01, 8.71, 43.44], [2.92, 3.61, 43.44], [4.34, 6.03, 43.4], [1.51, 6.04, 43.4], [1.25, 0.93, 43.4], [4.59, 0.94, 43.4], [6.01, 6.93, 42.68], [2.92, 1.83, 42.68], [2.92, 5.16, 42.13], [6.01, 0.06, 42.13], [2.92, 8.49, 41.58], [6.01, 3.39, 41.58], [4.59, 9.38, 40.87], [1.25, 9.38, 40.87], [1.5, 4.28, 40.87], [4.34, 4.28, 40.87], [2.92, 6.71, 40.82], [6.01, 1.61, 40.82], [6.01, 6.82, 40.71], [2.92, 1.72, 40.71], [1.38, 5.97, 39.59], [4.47, 5.97, 39.59], [6.01, 8.52, 39.59], [4.47, 0.87, 39.59], [1.38, 0.87, 39.59], [2.92, 3.42, 39.59], [6.01, 0.01, 38.47], [2.92, 5.11, 38.47], [2.92, 0.13, 38.36], [6.01, 5.23, 38.36], [1.25, 7.65, 38.31], [4.59, 7.65, 38.31], [4.34, 2.55, 38.31], [1.51, 2.55, 38.31], [2.92, 8.54, 37.59], [6.01, 3.44, 37.59], [6.01, 6.78, 37.04], [2.92, 1.68, 37.04], [6.01, 10.11, 36.49], [2.92, 5.01, 36.49], [1.5, 0.8, 35.78], [4.34, 0.8, 35.78], [4.59, 5.9, 35.78], [1.25, 5.9, 35.78], [6.01, 8.33, 35.73], [2.92, 3.22, 35.73], [2.92, 8.44, 35.62], [6.01, 3.34, 35.62], [4.47, 7.58, 34.5], [1.38, 7.59, 34.5], [2.92, 10.14, 34.5], [1.38, 2.48, 34.5], [4.47, 2.49, 34.5], [6.01, 5.03, 34.5], [2.92, 1.63, 33.38], [6.01, 6.73, 33.38], [6.01, 1.74, 33.27], [2.92, 6.85, 33.27], [4.34, 9.27, 33.22], [1.51, 9.27, 33.22], [1.25, 4.17, 33.22], [4.59, 4.17, 33.22], [6.01, 10.16, 32.5], [2.92, 5.06, 32.5], [2.92, 8.39, 31.95], [6.01, 3.29, 31.95], [2.92, 1.53, 31.41], [6.01, 6.63, 31.41], [4.6, 2.37, 30.67], [1.26, 2.38, 30.7], [1.51, 7.45, 30.72], [4.31, 7.45, 30.72], [2.93, 9.95, 30.67], [6.02, 4.82, 30.63], [5.98, 9.97, 30.58], [2.86, 4.87, 30.53], [1.31, 9.07, 29.49], [4.47, 9.12, 29.46], [6.06, 1.46, 29.46], [4.48, 4.04, 29.38], [1.38, 4.12, 29.27], [2.9, 6.54, 29.39], [6.09, 3.13, 28.3], [2.89, 8.34, 28.47], [2.98, 3.4, 28.09], [5.92, 8.35, 28.19], [1.29, 0.51, 28.29], [4.69, 0.63, 28.14], [4.37, 5.66, 28.26], [1.57, 5.79, 27.89], [2.94, 1.52, 28.08], [5.79, 6.62, 27.26], [6.05, 9.79, 26.8], [3.14, 5.06, 26.58], [0.0, 2.89, 26.36], [2.82, 8.38, 26.57], [4.98, 4.36, 25.76], [1.08, 8.62, 25.65], [0.8, 1.11, 25.77], [4.01, 6.91, 26.05]], "relaxed_positions_A": [[0.91, 8.0, 6.75], [6.03, 6.37, 6.99], [5.31, 4.56, 7.19], [4.33, 7.29, 7.4], [1.25, 0.52, 7.74], [6.11, 2.44, 8.36], [3.26, 5.22, 8.44], [1.55, 8.92, 8.4], [4.58, 8.95, 8.44], [4.75, 0.52, 9.32], [1.83, 7.11, 9.3], [1.0, 4.58, 9.69], [3.99, 3.06, 9.71], [3.02, 1.29, 9.91], [0.08, 6.35, 9.94], [5.34, 8.12, 10.19], [2.16, 9.7, 10.16], [1.28, 2.07, 10.54], [4.49, 5.6, 10.57], [3.09, 7.67, 11.48], [0.0, 0.02, 11.46], [4.64, 3.82, 11.47], [1.55, 3.82, 11.47], [1.75, 5.6, 12.39], [4.84, 2.05, 12.39], [4.01, 9.7, 12.81], [0.92, 8.15, 12.81], [0.0, 6.38, 13.02], [3.09, 1.28, 13.02], [2.17, 3.05, 13.22], [5.25, 4.6, 13.22], [4.43, 7.15, 13.64], [1.34, 0.5, 13.64], [0.0, 2.55, 14.56], [3.09, 5.1, 14.56], [1.54, 8.93, 14.56], [4.63, 8.93, 14.56], [4.84, 0.5, 15.48], [1.75, 7.15, 15.48], [0.92, 4.6, 15.9], [4.01, 3.05, 15.9], [3.09, 1.28, 16.1], [0.0, 6.38, 16.1], [5.25, 8.15, 16.31], [2.17, 9.7, 16.31], [1.34, 2.05, 16.73], [4.43, 5.6, 16.73], [3.09, 7.65, 17.65], [0.0, 0.0, 17.65], [4.63, 3.83, 17.65], [1.54, 3.83, 17.65], [1.75, 5.6, 18.57], [4.84, 2.05, 18.57], [4.01, 9.7, 18.99], [0.92, 8.15, 18.99], [0.0, 6.38, 19.19], [3.09, 1.28, 19.19], [2.17, 3.05, 19.4], [5.25, 4.6, 19.4], [4.43, 7.15, 19.81], [1.34, 0.5, 19.81], [-0.0, 2.58, 20.72], [3.1, 5.1, 20.74], [1.54, 8.93, 20.73], [4.62, 8.91, 20.73], [4.8, 0.5, 21.62], [1.72, 7.16, 21.66], [0.94, 4.64, 22.08], [4.03, 3.05, 22.06], [3.07, 1.29, 22.26], [6.17, 6.37, 22.32], [5.21, 8.13, 22.49], [2.17, 9.71, 22.47], [1.32, 2.09, 22.85], [4.46, 5.54, 22.94], [3.09, 7.53, 23.81], [6.17, 0.02, 23.66], [4.57, 3.76, 23.87], [1.55, 3.88, 23.82], [1.97, 5.52, 24.84], [4.69, 1.96, 24.78], [4.05, 9.76, 25.59], [2.91, 1.33, 25.45], [2.11, 3.18, 25.58], [5.65, 7.21, 50.85], [2.56, 2.11, 50.85], [5.64, 3.94, 50.73], [2.56, 9.04, 50.73], [1.03, 2.95, 50.05], [4.19, 2.99, 49.72], [5.8, 5.62, 49.63], [4.13, 8.06, 50.05], [1.1, 8.09, 49.72], [2.72, 0.52, 49.63], [6.17, 7.13, 48.37], [3.09, 2.02, 48.37], [2.89, 7.18, 48.63], [5.98, 2.08, 48.63], [1.18, 4.53, 48.61], [4.48, 4.61, 48.39], [4.26, 9.63, 48.61], [1.39, 9.71, 48.39], [2.77, 5.42, 47.75], [5.86, 0.31, 47.75], [5.99, 3.59, 47.27], [2.91, 8.69, 47.27], [6.01, 6.93, 46.49], [2.92, 1.83, 46.49], [1.54, 7.8, 45.93], [4.3, 7.79, 45.96], [4.63, 2.7, 45.93], [1.21, 2.69, 45.96], [6.02, 5.09, 45.89], [2.93, 10.19, 45.89], [2.89, 5.21, 45.79], [5.98, 0.11, 45.79], [4.46, 4.35, 44.67], [1.38, 4.35, 44.67], [2.92, 6.9, 44.67], [1.38, 9.45, 44.67], [4.46, 9.45, 44.67], [6.01, 1.8, 44.67], [2.92, 8.59, 43.56], [6.01, 3.49, 43.56], [6.01, 8.71, 43.44], [2.92, 3.61, 43.44], [4.34, 6.03, 43.39], [1.5, 6.03, 43.39], [1.25, 0.93, 43.39], [4.59, 0.93, 43.39], [6.01, 6.92, 42.68], [2.92, 1.82, 42.68], [2.92, 5.16, 42.13], [6.01, 0.06, 42.13], [2.92, 8.49, 41.58], [6.01, 3.39, 41.58], [4.59, 9.38, 40.86], [1.25, 9.38, 40.86], [1.5, 4.28, 40.86], [4.34, 4.28, 40.86], [2.92, 6.7, 40.82], [6.01, 1.6, 40.82], [6.01, 6.82, 40.7], [2.92, 1.72, 40.7], [1.38, 5.96, 39.58], [4.46, 5.97, 39.59], [6.01, 8.51, 39.58], [4.46, 0.86, 39.58], [1.38, 0.87, 39.59], [2.92, 3.41, 39.58], [6.01, 0.01, 38.47], [2.92, 5.11, 38.47], [2.92, 0.12, 38.35], [6.01, 5.22, 38.35], [1.25, 7.65, 38.31], [4.59, 7.65, 38.31], [4.34, 2.55, 38.31], [1.5, 2.55, 38.31], [2.92, 8.54, 37.59], [6.01, 3.44, 37.59], [6.01, 6.77, 37.04], [2.92, 1.67, 37.04], [6.01, 10.11, 36.49], [2.92, 5.01, 36.49], [1.5, 0.8, 35.77], [4.34, 0.8, 35.77], [4.59, 5.9, 35.77], [1.25, 5.9, 35.77], [6.01, 8.32, 35.73], [2.92, 3.22, 35.73], [2.92, 8.44, 35.61], [6.01, 3.34, 35.61], [4.46, 7.58, 34.5], [1.38, 7.58, 34.5], [2.92, 10.13, 34.5], [1.38, 2.48, 34.5], [4.46, 2.48, 34.5], [6.01, 5.03, 34.5], [2.92, 1.63, 33.38], [6.01, 6.73, 33.38], [6.01, 1.74, 33.26], [2.92, 6.84, 33.26], [4.34, 9.26, 33.22], [1.5, 9.27, 33.22], [1.25, 4.16, 33.22], [4.59, 4.17, 33.22], [6.01, 10.16, 32.5], [2.92, 5.06, 32.5], [2.92, 8.39, 31.95], [6.01, 3.29, 31.95], [2.92, 1.52, 31.4], [6.01, 6.62, 31.4], [4.61, 2.37, 30.66], [1.26, 2.38, 30.69], [1.5, 7.45, 30.71], [4.31, 7.45, 30.71], [2.93, 9.94, 30.66], [6.02, 4.81, 30.62], [5.98, 9.97, 30.56], [2.86, 4.88, 30.52], [1.31, 9.08, 29.5], [4.47, 9.12, 29.46], [6.06, 1.47, 29.45], [4.47, 4.04, 29.38], [1.38, 4.11, 29.27], [2.9, 6.55, 29.39], [6.1, 3.12, 28.29], [2.89, 8.34, 28.46], [2.98, 3.4, 28.07], [5.92, 8.35, 28.17], [1.29, 0.51, 28.28], [4.7, 0.63, 28.12], [4.37, 5.66, 28.25], [1.57, 5.78, 27.88], [2.94, 1.52, 28.08], [5.8, 6.61, 27.27], [6.06, 9.8, 26.8], [3.13, 5.05, 26.57], [-0.0, 2.89, 26.36], [2.82, 8.39, 26.57], [4.98, 4.36, 25.74], [1.08, 8.63, 25.63], [0.8, 1.12, 25.76], [3.98, 6.9, 26.03]], "largest_force_eV_per_A": 0.057}, "notes_on_the_results": {"warnings": ["Alone, the slab of SrAu₂O₄ has states deep in its gap, as a face that isn't fully reconstructed does. Its bare levels, the dipole and the work may therefore be far from a real surface's, and so may the line-up where the crystals hardly bond.", "Zn₂SnO₄'s bare levels, and so the dipole, are those of its partly filled plane, and may be far from a real surface's. So may the line-up, where the crystals hardly bond.", "The joined cell has rearranged, moving an atom of O in Zn₂SnO₄ by 1.3 Å, and another search could end elsewhere.", "Alone, the slab of Zn₂SnO₄ has rearranged, moving an atom of O by 1.4 Å. Its bare levels are that slab's, and the work is measured against it."]}, "run_times": ["structure search with the learned potential PET-MAD and D3 (224 atoms): 1,263 s on 16 vCPUs (AMD EPYC).", "r²SCAN+rVV10 potentials and edges of a bulk crystal in our DFT code, 2 runs (14 atoms): 7 to 10 s each on 16 vCPUs (AMD EPYC).", "HSE06 band edges of a bulk crystal in our DFT code, 2 runs (14 atoms): 14 to 15 s each on 16 vCPUs (AMD EPYC).", "r²SCAN+rVV10 relaxation of a slab in our DFT code, 7 runs (84 to 224 atoms): 171 to 2,159 s each on 16 vCPUs (Intel Xeon).", "r²SCAN+rVV10 single point of a slab in our DFT code, 7 runs (84 to 224 atoms): 55 to 584 s each on 16 vCPUs (Intel Xeon)."]}